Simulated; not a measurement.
{"formula": "Ti4InGe7", "space_group": "I-4m2", "property": "Bader charges", "method": {"name": "r²SCAN, with Bader's analysis of the density", "program": "our DFT code", "known_error": "In our tests on over 100 crystals, our DFT code's and VASP's mean charges of an element differed by 0.01 e in the median, and by about 0.3 e at most, in perchlorates, where our DFT code's match a calculation with all the electrons."}, "notes": ["Sites are numbered by element in the order of the structure's list, and are given only where an element's atoms differ by 0.05 e or more.", "A Bader charge is not an oxidation state: in a salt it's usually smaller, and in an alloy it also counts how the atoms share the space.", "Our own script averages the atoms' charges, and gives any maximum of the density on a bond between two like atoms of a non-metal or metalloid to those atoms.", "Electrons between the atoms, as in an electride, count as an atom's unless the density has a maximum there."], "values": {"mean_charges_e": {"Ti": 1.28, "In": 0.04, "Ge": -0.74}, "charges_of_unlike_sites_e": {"Ge1": -0.75, "Ge2": -0.48, "Ge3": -0.52, "Ge4": -0.85, "Ge5": -0.85}, "mean_basin_volumes_Å3": {"Ti": 11.0, "In": 18.2, "Ge": 19.5}}, "structure": {"cell": {"a": 3.721, "c": 28.746}, "sites": [["Ti", "4e", 0, 0, 0.1787], ["Ti", "4f", 0, 0.5, 0.0777], ["In", "2a", 0, 0, 0], ["Ge", "2b", 0, 0, 0.5], ["Ge", "2c", 0, 0.5, 0.25], ["Ge", "2d", 0, 0.5, 0.75], ["Ge", "4e", 0, 0, 0.3436], ["Ge", "4f", 0, 0.5, 0.5941]], "relaxed_in": "r²SCAN", "starting_structure": "a guess, made by putting other elements into another crystal's structure, and relaxing or resizing it with learned potentials"}, "ground_state": {"method": "r²SCAN", "program": "our DFT code", "energy_above_hull_meV_per_atom": 78, "magnetic_order": "none"}, "run_times": {"this_property": ["Our DFT code, r²SCAN single point with Bader charges (12 atoms, 484 k-points): 47 s on 4 vCPUs (Intel Xeon)."]}}